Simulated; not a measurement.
{"film": "amorphous In–Ga–Zn oxide (In:Ga:Zn = 2:1:1)", "defect": "an oxygen vacancy", "series": "Oxygen vacancies in amorphous In–Ga–Zn oxide (In:Ga:Zn = 2:1:1), from site to site", "method": "Plane-wave PAW DFT in our DFT code, at the one k-point (¼, ¼, ¼) and at the film's own fixed lattice. r²SCAN found the structures, with the middle of a smooth cutoff at 330 eV in the searches and then at 540 eV. HSE06, DD-PBE0 and HISS are single points at those structures, at 510 eV. DD-PBE0 has 1/ε∞ = 0.267 of exact exchange, by the film's calculated ε∞, and HISS is a double range-separated hybrid. An even number of electrons was relaxed without spin, and then tested for a lower magnetic state in r²SCAN, but in the hybrids only at saddles with a narrow gap. \"HSE06, relaxed\" is no single point, but has each structure converged again in HSE06. At each charge DFT relaxed starting structures about the site, and for a full shell that stayed there a learned potential proposed more. The lowest form at the site was taken, which needn't be the lowest in the cell. Where hops were searched, it then settled, step by step, into any lower minimum that it reaches with its electrons kept, either over less than 0.2 eV or, if that minimum is no hop away, by a way no higher than its lowest hop. Values are for the settled form unless they say otherwise. A vacancy lies at that O site of the perfect film which is left over when all O are matched to those by the least movement, so it can move while trapped electrons stay on some of the same metals. An ionised one often settles at another site, and its main level then includes that move. Annealing, which wasn't done, would let an ionised one find lower sites and the glass close up further about it, and so raise its levels. A hop moves an O or H by over 1.5 Å to another site, or changes what an H is bonded to. It keeps any trapped electrons at every minimum and saddle on its way, and in r²SCAN has a barrier back of at least 0.15 eV. Its barrier is r²SCAN's highest saddle over the start, with no zero-point energy or correction for images. Where it has several, those within 0.1 eV of that one were tested too, and some lower ones, as where its prefactor is large. Its rate adds the waiting time over any of them that lengthens the wait by a quarter or more in some method. An untested one may still be the slowest. A rate is along that one way, and counts no time in any minimum but the start. A hop's end may fall further. A single hop may be undone, so these aren't the activation energies of diffusion. Climbing-image nudged elastic bands (NEBs) ran towards the likeliest neighbouring minima. A saddle was sought at each hump, and any that converged was relaxed down both sides, until saddles, or NEBs with no hump, joined the two ends, or a few rounds had run. The lowest hops found are given, with each sort of end in turn. Rates are from harmonic transition-state theory with quantum modes and no thermal expansion, times Skodje and Truhlar's tunnelling factor for a parabolic barrier. A prefactor is one saddle's rate divided by exp(−barrier/kT), so it includes the zero-point energy, which the barrier leaves out. Every method's rate has r²SCAN's prefactor, in which any other mode within 15 cm⁻¹ of zero counts as 15. The modes are the whole cell's, at the lower cutoff. Structures and charges are r²SCAN's. In, Ga and Zn count as bonded to O within 2.65, 2.35 and 2.5 Å, and to H within 2.45, 2.2 and 2.25. A bond to O is broken or made if it passes that by 0.15 Å on both sides. Coordinates are in Å from the O, the vacant site, the H or the middle of two H.", "film's_making": "The film is modelled by 8 cubic, periodic and stoichiometric cells of 171 atoms, with no surface and no hydrogen of their own. A learned potential cooled each from a melt, at 10 K/ps from 1,900 to 700 K, at no pressure. r²SCAN relaxed the cells to zero pressure, though a cube keeps a shear stress of about 1 GPa, and aged them: it put a vacancy (neutral, and +2) or a proton at each O, or a hydride beside each metal atom, relaxed, undid that and relaxed again, and kept any form that was over 0.04 eV lower with no O–O or metal–metal bond. A wider search can still find lower ones. A sputtered or ALD film isn't made so, and its structure may differ.", "known_errors": "At 34 sites r²SCAN's search was repeated with twice the effort and another seed. Of their 50 lowest barriers, 37 stayed within 0.05 eV. The rest moved by a median of 24%, and three several-fold, mostly as the defect began in another form. At the full cutoff and with opposite finite differences, 12 hops' r²SCAN prefactors moved by 0.08 of a decade (root mean square; 20%), but the harmonic approximation itself wasn't tested. Converged again in cells eight times as large, in r²SCAN at the lower cutoff, 61 barriers moved by 0.10 eV (root mean square; 12% of their mean), and most where the defect rearranges the film widely. Nine more had saddles whose filled level lay over r²SCAN's conduction edge or within 0.3 eV of it, and at least four of those ionised. Even with their electrons kept at the defect, the nine fell by 25% on average (17% in HSE06 at those structures), and two by over 75%. At the same structures, 31 r²SCAN barriers differed in VASP by 0.05 eV (root mean square; 6%). Against the RPA at the same structures, 36 barriers of defects with H were on average 12% lower in r²SCAN, and 7 to 8% in HSE06 and DD-PBE0, while HISS's scattered by 12%. For 24 of bare vacancies, the root mean square difference was 5% in HSE06 and DD-PBE0, 10% in r²SCAN and 14% in HISS. ", "lab_check": "We found no measured barrier or rate that is known to be this defect's, so these values are unchecked. Models of films' anneals and transistors' drift that were built on like calculations have missed their tests against measurements.", "cell": {"atoms": "In36 Ga18 Zn18 O99", "side_Å": 13.19, "film's_density_g/cm³": 6.1}, "site": "cell 5, site 77 (In2Zn2), an O that was chosen at random, apart from its cell's others", "charges": [{"charge": "+2", "start": {"vacant_O_site_in_the_perfect_film,_which_isn't_the_chosen_one": {"its_metals_(and_how_many_O_each_has)": "In at 2.06 Å (5 O), In at 2.08 Å (5 O), In at 2.20 Å (6 O)", "Bader_charge_e": -1.28, "electron's_potential_energy_over_the_mean_at_O_eV": 0.52}}, "search": "21 relaxations at neighbouring places, 61 NEBs and 52 saddles, after pooling with another search in this cell", "hops": [{"hop": "the vacancy moves", "saddles_on_the_way": 1, "film's_change": {"furthest_move": "O by 1.78 Å", "move_over_0.5_Å": "7 O, 2 Zn and 4 In", "bonds_broken": "3 In–O and 5 Zn–O", "bonds_made": "5 In–O, 1 Ga–O and 4 Zn–O"}, "saddle": {"its_unstable_mode_moves_most": "O", "moving_O's_metals": "In at 2.11 Å (6 O), In at 2.12 Å (5 O), In at 2.61 Å (5 O)", "atoms_within_3.5_Å_of_the_moving_O_xyz": "O 0.00 0.00 0.00; In -0.91 0.11 1.90; In -0.05 -1.52 -1.47; O -0.30 2.25 1.28; In 1.74 1.80 0.73; In -1.19 2.53 -0.59; O 1.56 -0.41 -2.55; O 2.04 1.85 -1.34; O 0.79 -2.99 -0.34; O -1.01 1.75 -2.44; O -0.15 -1.70 2.74; O -2.99 -0.36 1.24; Zn 0.92 -2.73 1.54; O -2.10 -2.09 -1.61; Ga 0.59 1.14 -3.17; Zn -3.31 -0.90 -0.61", "imaginary_wavenumber_cm⁻¹": 72}, "end": {"metals_about_the_emptied_site": "In3Zn"}, "end_over_the_start_eV": {"r²SCAN": 0.12, "HSE06": 0.23, "DD-PBE0": 0.26, "HISS": 0.41, "HSE06, relaxed": 0.24}, "barrier_eV": {"r²SCAN": 0.57, "HSE06": 0.67, "DD-PBE0": 0.69, "HISS": 0.84, "HSE06, relaxed": 0.65}, "barrier's_range_across_methods": {"eV": 0.26, "percent_of_their_mean": 39}, "zero-point_change_eV": -0.06, "rates": {"100 °C": {"prefactor_THz": 430.0, "log10_of_the_rate_per_second": {"r²SCAN": 6.9, "HSE06": 5.7, "DD-PBE0": 5.3, "HISS": 3.3, "HSE06, relaxed": 5.9}, "range_in_decades": 3.6}, "250 °C": {"prefactor_THz": 360.0, "log10_of_the_rate_per_second": {"r²SCAN": 9.0, "HSE06": 8.1, "DD-PBE0": 7.9, "HISS": 6.5, "HSE06, relaxed": 8.3}, "range_in_decades": 2.5}, "400 °C": {"prefactor_THz": 330.0, "log10_of_the_rate_per_second": {"r²SCAN": 10.2, "HSE06": 9.5, "DD-PBE0": 9.4, "HISS": 8.2, "HSE06, relaxed": 9.7}, "range_in_decades": 2.0}}}, {"hop": "the vacancy moves", "saddles_on_the_way": 4, "at_the_highest": "a rearrangement on the way", "film's_change": {"furthest_move": "O by 2.88 Å", "move_over_0.5_Å": "5 O and 3 In", "bonds_broken": "5 In–O", "bonds_made": "7 In–O"}, "saddle": {"its_unstable_mode_moves_most": "O", "moving_O's_metals": "In at 2.07 Å (4 O), In at 2.30 Å (6 O), In at 2.36 Å (5 O)", "atoms_within_3.5_Å_of_the_moving_O_xyz": "O 0.00 0.00 0.00; In 0.60 0.35 1.95; In -2.19 0.62 0.29; In -0.41 -2.33 -0.03; O 0.25 -1.84 -1.99; O -1.56 0.52 2.33; O -2.25 -1.63 0.69; Ga -1.01 -0.51 -2.63; In 1.50 1.61 -1.92; O -2.44 0.17 -1.70; O 1.63 -2.67 0.26; In 2.44 -1.74 -1.34; O 2.79 1.73 -0.27; O -0.02 0.98 -3.17; O 0.67 2.40 2.21; O 2.47 -0.49 2.25", "imaginary_wavenumber_cm⁻¹": 37}, "end": {"metals_about_the_emptied_site": "In3"}, "end_over_the_start_eV": {"r²SCAN": 0.35, "HSE06": 0.36, "DD-PBE0": 0.34, "HISS": 0.29, "HSE06, relaxed": 0.37}, "barrier_eV": {"r²SCAN": 0.72, "HSE06": 0.84, "DD-PBE0": 0.85, "HISS": 0.98, "HSE06, relaxed": 0.83}, "barrier's_range_across_methods": {"eV": 0.26, "percent_of_their_mean": 31}, "zero-point_change_eV": -0.02, "other_saddles_that_slow_it": [{"over_r²SCAN's_highest_eV": {"r²SCAN": -0.06, "HSE06": -0.22, "DD-PBE0": -0.24, "HISS": -0.4}, "imaginary_wavenumber_cm⁻¹": 63, "zero-point_change_eV": 0.02, "prefactor_THz": {"100 °C": 0.18, "250 °C": 0.2, "400 °C": 0.2}}, {"over_r²SCAN's_highest_eV": {"r²SCAN": -0.1, "HSE06": -0.19, "DD-PBE0": -0.22, "HISS": -0.37}, "imaginary_wavenumber_cm⁻¹": 57, "zero-point_change_eV": 0.02, "prefactor_THz": {"100 °C": 0.18, "250 °C": 0.19, "400 °C": 0.19}}], "rates": {"100 °C": {"prefactor_THz": 1.5, "log10_of_the_rate_per_second": {"r²SCAN": 2.0, "HSE06": 0.8, "DD-PBE0": 0.6, "HISS": -1.1, "HSE06, relaxed": 0.9}, "range_in_decades": 3.2}, "250 °C": {"prefactor_THz": 1.3, "log10_of_the_rate_per_second": {"r²SCAN": 4.7, "HSE06": 4.0, "DD-PBE0": 3.9, "HISS": 2.6, "HSE06, relaxed": 4.1}, "range_in_decades": 2.0}, "400 °C": {"prefactor_THz": 1.3, "log10_of_the_rate_per_second": {"r²SCAN": 6.1, "HSE06": 5.7, "DD-PBE0": 5.6, "HISS": 4.7, "HSE06, relaxed": 5.8}, "range_in_decades": 1.3}}, "notes": ["Its rates count the other saddles given too, while the barrier and the prefactor beside them are those of r²SCAN's highest alone. A height over it is from single points at both saddles, as the search left them, with spin tested only at a narrow gap. Relaxed HSE06 takes HSE06's."]}, {"hop": "the vacancy moves", "saddles_on_the_way": 4, "at_the_highest": "a rearrangement on the way", "film's_change": {"furthest_move": "O by 2.64 Å", "move_over_0.5_Å": "7 O, 3 In and 1 Ga", "bonds_broken": "3 In–O, 2 Ga–O and 1 Zn–O", "bonds_made": "6 In–O, 1 Ga–O and 1 Zn–O"}, "saddle": {"its_unstable_mode_moves_most": "O", "moving_O's_metals": "In at 2.12 Å (5 O), In at 2.30 Å (6 O), In at 2.55 Å (5 O), In at 2.61 Å (6 O)", "atoms_within_3.5_Å_of_the_moving_O_xyz": "O 0.00 0.00 0.00; In 0.49 0.06 2.07; In -2.23 0.51 0.25; In -0.44 -2.51 -0.03; In 1.35 1.35 -1.78; O 0.19 -2.00 -1.99; O -2.25 -1.75 0.60; Ga -1.07 -0.69 -2.65; O -1.85 0.43 2.32; O -2.49 0.05 -1.74; O 2.76 1.54 -0.23; O 0.61 2.14 2.31; O 1.59 -2.77 0.30; O -0.07 0.80 -3.18; In 2.43 -1.91 -1.30; O 2.51 -0.65 2.27; O 0.45 3.30 -1.02"}, "end": {"metals_about_the_emptied_site": "InGa2"}, "end_over_the_start_eV": {"r²SCAN": 0.73, "HSE06": 0.82, "DD-PBE0": 0.81, "HISS": 0.88, "HSE06, relaxed": 0.77}, "barrier_eV": {"r²SCAN": 0.94, "HSE06": 0.95, "DD-PBE0": 0.94, "HISS": 0.9, "HSE06, relaxed": 0.96}, "barrier's_range_across_methods": {"eV": 0.06, "percent_of_their_mean": 6}, "notes": ["In HISS there is little or no barrier back, so the end wouldn't last.", "It has no rates, as the start or the saddle has another imaginary mode, or the saddle none."]}]}, {"charge": "0", "start": {"vacant_O_site_in_the_perfect_film": {"its_metals_(and_how_many_O_each_has)": "Zn at 1.99 Å (5 O), Zn at 2.02 Å (4 O), In at 2.15 Å (6 O), In at 2.17 Å (6 O)", "Bader_charge_e": -1.3, "electron's_potential_energy_over_the_mean_at_O_eV": -0.05}, "trapped_electrons": {"of_the_highest_filled_level": "Zn with 3 O has 16% (and gains 0.46 e), In with 4 O has 14% (and gains 0.56 e), In with 5 O has 6% (and gains 0.23 e)", "closest_of_those_metals": "Zn–In at 2.86 Å, against 3.05 in the perfect film"}}, "search": "14 relaxations at neighbouring places, 19 NEBs and 17 saddles", "ionising": "It can give electrons to the conduction band. In r²SCAN the lowest such way found has its top 0.41 eV over the start. That is only an upper bound, and has no rate, since the band lies well over its true edge at this k-point. That way is lower than any hop that was found at this charge, so in r²SCAN it would probably ionise first.", "hops": [{"hop": "the vacancy moves", "saddles_on_the_way": 2, "film's_change": {"furthest_move": "O by 3.56 Å", "move_over_0.5_Å": "1 O, 1 Ga and 2 Zn", "bonds_broken": "2 In–O and 1 Ga–O", "bonds_made": "2 In–O and 1 Zn–O"}, "saddle": {"its_unstable_mode_moves_most": "O", "moving_O's_metals": "Zn at 1.97 Å (4 O), In at 2.16 Å (5 O), Zn at 2.24 Å (4 O), In at 2.41 Å (5 O)", "atoms_within_3.5_Å_of_the_moving_O_xyz": "O 0.00 0.00 0.00; Zn 0.04 1.71 -0.98; In -0.29 -1.11 -1.84; Zn 0.54 -0.24 2.16; In -2.16 0.56 0.92; O -1.94 1.81 -0.77; In 2.64 -0.89 -0.21; O 1.73 -1.57 1.55; O -0.16 0.82 -2.85; O 1.59 -1.96 -1.72; O -1.97 -2.19 -0.95; O 1.11 3.13 -0.37; O 3.17 0.76 1.03", "imaginary_wavenumber_cm⁻¹": 71}, "end": {"trapped_electrons": {"of_the_highest_filled_level": "Zn with 3 O has 19% (and gains 0.44 e), In with 4 O has 18% (and gains 0.61 e)", "closest_of_those_metals": "Zn–In at 2.68 Å, against 3.18 in the perfect film"}, "metals_about_the_emptied_site": "In2GaZn"}, "end_over_the_start_eV": {"r²SCAN": -0.31, "HSE06": -0.3, "DD-PBE0": -0.3, "HISS": -0.32, "HSE06, relaxed": -0.31}, "barrier_eV": {"r²SCAN": 1.01, "HSE06": 1.21, "DD-PBE0": 1.28, "HISS": 1.6}, "barrier's_range_across_methods": {"eV": 0.59, "percent_of_their_mean": 46}, "zero-point_change_eV": -0.09, "other_saddles_that_slow_it": [{"over_r²SCAN's_highest_eV": {"r²SCAN": -0.06, "HSE06": -0.21, "DD-PBE0": -0.28, "HISS": -0.52}, "imaginary_wavenumber_cm⁻¹": 99, "zero-point_change_eV": -0.03, "prefactor_THz": {"100 °C": 24.0, "250 °C": 23.0, "400 °C": 22.0}}], "rates": {"100 °C": {"prefactor_THz": 560.0, "log10_of_the_rate_per_second": {"HSE06": -1.6, "DD-PBE0": -2.6, "HISS": -6.8}, "range_in_decades": 5.2}, "250 °C": {"prefactor_THz": 410.0, "log10_of_the_rate_per_second": {"HSE06": 2.9, "DD-PBE0": 2.2, "HISS": -0.8}, "range_in_decades": 3.6}, "400 °C": {"prefactor_THz": 360.0, "log10_of_the_rate_per_second": {"HSE06": 5.3, "DD-PBE0": 4.9, "HISS": 2.6}, "range_in_decades": 2.7}}, "notes": ["At the saddle, in relaxed HSE06, the electrons lie in the conduction band, so there is no value.", "At the saddle, in r²SCAN, the highest filled level lies over the conduction edge or within 0.3 eV of it, so in a larger cell the band may take its electrons.", "Its rates count the other saddle given too, while the barrier and the prefactor beside them are those of r²SCAN's highest alone. A height over it is from single points at both saddles, as the search left them, with spin tested only at a narrow gap."]}]}], "note_on_the_runs": "A run of rough relaxations has up to four, with the time of all and the steps of the longest.", "run_times": ["rough r²SCAN relaxations of a search, in our DFT code, 11 runs (170 atoms): 105 to 473 s each on 8 vCPUs (AMD EPYC).", "rough r²SCAN bands, with their saddles and descents, in our DFT code, 80 runs (170 atoms): 94 to 1,313 s each on 8 vCPUs (AMD EPYC, Intel Xeon).", "a rough r²SCAN saddle and its descents, in our DFT code (170 atoms): 659 s on 4 vCPUs (Intel Xeon).", "r²SCAN saddle search and single point, in our DFT code, 5 runs (170 atoms): 331 to 432 s each on 8 vCPUs (AMD EPYC, AMD EPYC 9755).", "single points in HSE06, DD-PBE0, HISS, with the search for lower states, in our DFT code, 2 runs (170 atoms): 40 s each on one H100.", "HSE06 saddle search and single point, in our DFT code (170 atoms): 35 s on one H100.", "r²SCAN relaxation and single point, in our DFT code, 4 runs (170 atoms): 255 to 428 s each on 8 vCPUs (AMD EPYC, AMD EPYC 9755).", "HSE06 relaxation and single point, in our DFT code (170 atoms): 22 s on one H100.", "the whole cell's rough r²SCAN force constants, by finite differences, in our DFT code, 4 runs (170 atoms): 186 to 230 s each on one H200.", "the whole cell's rough r²SCAN force constants, by finite differences, in our DFT code, 5 runs (170 atoms): 174 to 251 s each on one H100.", "single points in HSE06, DD-PBE0, HISS, with the search for lower states, in our DFT code, 6 runs (170 atoms): 38 to 117 s each on one H200.", "HSE06 saddle search and single point, in our DFT code, 3 runs (170 atoms): 35 to 57 s each on one H200.", "HSE06 relaxation and single point, in our DFT code, 3 runs (170 atoms): 20 to 22 s each on one H200.", "single points in r²SCAN, HSE06, DD-PBE0, HISS, with the search for lower states, in our DFT code, 6 runs (170 atoms): 41 to 103 s each on one H100."]}